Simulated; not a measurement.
{"formula": "Gd3Ni2Hg2", "space_group": "Cmmm", "property": "magnetic ground state among collinear orders", "method": {"name": "r²SCAN", "program": "dft", "known_error": "On compounds whose moments are Gd's in our tests, it told rightly whether a magnet has a net moment or is an antiferromagnet in 74 of 88, and gave a net moment to 14 of the 68 antiferromagnets. Its competing phases and elements may have used any of our builds. Put on one zero, their energies agreed within 0.13 meV per atom in nine of ten, but about one magnetic run in fifty ended in another state."}, "notes": ["The moments are spins alone, and a site's is that within a sphere whose radius is about 0.4 of its atom's shortest bond.", "A label such as Gd1 counts that element's sites, in the structure's order.", "The values with spin–orbit coupling rest on a further run, with no atom moved and the spins started along c. All the others leave it out.", "r²SCAN can choose the wrong magnetic order in a metal."], "caution": "Some of these results are doubtful; see the notes after them.", "structure": {"cell": {"a": 3.801, "b": 21.911, "c": 3.711}, "sites": [["Gd", "2a", 0, 0, 0], ["Gd", "4i", 0, 0.1742, 0], ["Ni", "4j", 0, 0.2816, 0.5], ["Hg", "4j", 0, 0.4123, 0.5]], "relaxed_in": "r²SCAN", "starting_structure": "a guess, made by putting other elements into another crystal's structure, and relaxing or resizing it with learned potentials"}, "values": {"magnetic_order": "antiferromagnetic", "kind_of_order_is_decided_in_this_method": false, "net_moment_μB_per_formula_unit": 0.0, "site_moments_μB": {"Gd1": [7.29, -7.29], "Gd2": [7.07, -7.07], "Ni": [0.08, -0.08]}, "with_spin_orbit": {"sizes_of_spin_moments_μB": {"Gd": {"from": 7.04, "to": 7.25}}}, "without_it_on_the_same_k_points": {"sizes_of_spin_moments_μB": {"Gd": {"from": 7.07, "to": 7.29}}}, "list_of_orders": [{"order": "the ground state's order (spins opposed in none of the Gd1–Gd1 pairs at 3.70 Å, all of the Gd1–Gd2 pairs at 3.80 Å and half of the Gd2–Gd2 pairs at 3.82 Å)", "energy_meV_per_magnetic_atom": -2.6}, {"order": "spins opposed in none of the Gd1–Gd1 pairs at 3.70 Å, none of the Gd1–Gd2 pairs at 3.80 Å and half of the Gd2–Gd2 pairs at 3.82 Å", "energy_meV_per_magnetic_atom": -2.1}, {"order": "spins opposed in all of the Gd1–Gd1 pairs at 3.70 Å, none of the Gd1–Gd2 pairs at 3.80 Å and 3/4 of the Gd2–Gd2 pairs at 3.82 Å", "energy_meV_per_magnetic_atom": -1.7}, {"order": "parallel spins", "energy_meV_per_magnetic_atom": 0}]}, "ground_state": {"method": "r²SCAN", "program": "dft", "energy_above_hull_meV_per_atom": 12}, "notes_on_the_results": {"notes": ["By their coarse meshes of k-points, the list's energies can be several meV off.", "The magnetic order is undecided, since the lowest states are too close to rank with confidence. One of them has a net moment of 22.3 μB per formula unit, and the values are for another. Spins are parallel out to 3.80 Å, and opposed in all of the Gd1–Gd2 pairs at 3.82 Å and in all of the Gd2–Gd2 pairs at 3.83 Å. The spins form alternating (010) layers, 3.3 to 3.8 Å apart.", "This is the lowest state found from 13 collinear starts. The list's distances and energies, per Gd, are from rougher runs with fewer k-points, on the structure relaxed from parallel spins. With the two compared states relaxed and with the full k-points, this state lies 0.6 meV per Gd below parallel spins. The list leaves out further states, from −1.3 up."]}}